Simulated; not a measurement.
{"formula": "Ba3Ca3Mn2N8", "space_group": "P2_12_12_1", "property": "band gap", "method": {"name": "HSE06, without phonons or spin–orbit coupling", "program": "dft", "known_error": "In our tests on 44 magnetic insulators of 3d metals, HSE06 missed the measured gap, mostly an edge of absorption, by 0.7 eV on average, and was usually too wide."}, "notes": ["The least direct gap is taken within one spin.", "HSE06's band edges were sought on its k-mesh, at points where the ground state's bands lie at or near their edges, and where its own levels pointed to a narrower gap. So a place that symmetry doesn't fix is usually taken from those bands, and is only rough.", "HSE06 can hold up moments and open a false gap in a compound that is really a metal, as many with one d electron or a mixed valence are.", "Coordinates of k are in the reciprocal axes of the conventional cell.", "The remaining notes are on the crystal's structure and ground state.", "r²SCAN can choose the wrong magnetic order, or give one to a crystal that really has none."], "caution": "The crystal's structure or ground state is in some doubt; see the notes after the results.", "structure": {"cell": {"a": 9.343, "b": 9.996, "c": 11.41}, "sites": [["Ba", "4a", 0.0701, 0.005, 0.3668], ["Ba", "4a", 0.0741, 0.5142, 0.6289], ["Ba", "4a", 0.1228, 0.7227, 0.8951], ["Ca", "4a", 0.142, 0.2105, 0.1143], ["Ca", "4a", 0.209, 0.6264, 0.3553], ["Ca", "4a", 0.2188, 0.1304, 0.6476], ["Mn", "4a", 0.0369, 0.845, 0.6279], ["Mn", "4a", 0.0425, 0.3465, 0.3606], ["N", "4a", 0.0546, 0.9805, 0.086], ["N", "4a", 0.0671, 0.4652, 0.9344], ["N", "4a", 0.0726, 0.7432, 0.216], ["N", "4a", 0.0742, 0.2425, 0.7904], ["N", "4a", 0.1229, 0.2606, 0.4754], ["N", "4a", 0.1246, 0.7562, 0.5189], ["N", "4a", 0.1651, 0.9114, 0.7214], ["N", "4a", 0.1722, 0.4018, 0.2626]], "relaxed_in": "r²SCAN", "starting_structure": "a guess, made by putting other elements into another crystal's structure, and relaxing or resizing it with learned potentials"}, "values": {"band_gap_eV": 1.26, "gap_type": "indirect, but nearly direct", "valence_top_at": "near k = (0.18, 0.18, 0)", "conduction_bottom_at": "zone-boundary point k = (0, 0, 0.5)", "least_direct_gap_eV": 1.29, "least_direct_gap_at": "near k = (0.07, 0.2, 0.25)"}, "ground_state": {"method": "r²SCAN", "program": "dft", "energy_above_hull_meV_per_atom": 0, "band_gap_eV": 0.07, "magnetic_order": "ferromagnetic"}, "notes_on_the_results": {"notes": ["Both edges belong to the majority spin.", "The remaining notes are on the crystal's structure and ground state.", "Calculated moments can open a gap as narrow as this crystal's in one that is really a metal, as r²SCAN's do in TaSe₂, though a real gap may also be wider."]}, "run_times": {"this_property": ["HSE06 single point with band energies (64 atoms, 4 k-points, bands at 7 k-points, spin-polarised): 2.9 min on 32 vCPUs (Intel Xeon)."]}}